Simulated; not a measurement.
{"formula": "FrPdIO6", "space_group": "P312", "property": "Bader charges", "method": {"name": "r²SCAN, with Bader's analysis of the density", "program": "our DFT code", "known_error": "In our tests on over 100 crystals, our DFT code's and VASP's mean charges of an element differed by 0.01 e in the median, and by about 0.3 e at most, in perchlorates, where our DFT code's match a calculation with all the electrons."}, "notes": ["A Bader charge is not an oxidation state: in a salt it's usually smaller, and in an alloy it also counts how the atoms share the space.", "Our own script averages the atoms' charges, and gives any maximum of the density on a bond between two like atoms of a non-metal or metalloid to those atoms.", "The values leave out spin–orbit coupling.", "The remaining notes are on the crystal's structure and ground state.", "Nearly all the compounds of Fr from which the hull is built are copies of like elements' compounds, so a missing competing phase is likelier than usual.", "In our tests on compounds of Rh, Ir, Pd, Pt or Au with oxygen or a halogen, the gap in r²SCAN was typically 30 to 50% narrower than HSE06's, which may itself be too wide."], "values": {"mean_charges_e": {"Fr": 0.95, "Pd": 1.52, "I": 3.51, "O": -1.0}, "mean_basin_volumes_Å3": {"Fr": 42.0, "Pd": 11.3, "I": 8.9, "O": 15.2}}, "structure": {"cell": {"a": 5.161, "c": 7.033}, "sites": [["Fr", "1a", 0, 0, 0], ["Pd", "1d", "1/3", "2/3", 0.5], ["I", "1f", "2/3", "1/3", 0.5], ["O", "6l", 0.3793, 0.0153, 0.6529]], "relaxed_in": "r²SCAN", "starting_structure": "a guess, made by putting other elements into another crystal's structure, with its cell estimated from like compounds, by learned potentials and a fit to DFT's volumes"}, "ground_state": {"method": "r²SCAN", "program": "our DFT code", "energy_above_hull_meV_per_atom": 0, "magnetic_order": "none"}, "notes_on_the_results": {"notes": ["The basins leave out 6% of the cell, where the density is under 0.001 electrons per bohr³."]}, "run_times": {"this_property": ["Our DFT code, r²SCAN single point with Bader charges (9 atoms, 294 k-points): 45 s on 4 vCPUs (Intel Xeon)."]}}